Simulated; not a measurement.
{"formula": "AgRh2F12", "space_group": "P-1", "property": "orbital make-up of the electronic states", "method": {"name": "r²SCAN+rVV10, with Löwdin's projections of the states", "program": "our DFT code", "known_error": "In our tests on 61 crystals, our DFT code and VASP agreed within 0.05 eV on a centre and 1 point on a share nine times in ten, but another choice of orbitals often changes a share by 10 to 60% of itself, and typically moves a centre by 0.1 eV, or by 0.3 for an early metal's d and 0.7 for a metal's p."}, "notes": ["Our DFT code projects the states on free atoms' orbitals, made orthogonal by Löwdin's method, and our own script averages over energy, so counts and shares are approximate.", "A shell's centre is the mean energy of the middle 80% of its filled states, over all its element's atoms, and its marks are the means around their 10% and 90% points. Its count includes its share of the bonds, so a formally empty shell has one too.", "What a shell has below the lowest energy that is counted, as in the 2s bands of N, O and F, is left out, so its count can be short.", "Energies are from the Fermi level, and states are counted down to −12 eV. A shell may have gaps between its marks, so its centre is a mean and needn't be a level. Weight in a distant band can pull a mark far out, and the centre too.", "Densities of states are of both spins, and are converged to about 5%, except beside narrow peaks and in dips. Those at the Fermi level are averaged over about 0.1 eV, so beside a steep edge they take in its tail.", "The rest of the states lies in shells that aren't named, such as most elements' outer s, or in no orbital, as between the atoms. Most metals' empty p shells aren't projected on, so their neighbours' counts and shares take in part of that weight.", "The remaining notes are on the crystal's structure and ground state.", "Without a U, r²SCAN+rVV10 can turn an insulating oxide or halide with moments into a metal.", "r²SCAN+rVV10 can give a metal moments that are too large, or that the real one lacks, and can choose the wrong order."], "caution": "The crystal's structure or ground state is in some doubt; see the notes after the results.", "structure": {"cell": {"a": 4.954, "b": 5.535, "c": 8.475, "alpha": 75.91, "beta": 90.57, "gamma": 61.66}, "sites": [["Ag", "1a", 0, 0, 0], ["Rh", "2i", 0.25, 0.5137, 0.7363], ["F", "2i", 0.1741, 0.2596, 0.2906], ["F", "2i", 0.2126, 0.2773, 0.6296], ["F", "2i", 0.2419, 0.2822, 0.9366], ["F", "2i", 0.2824, 0.7433, 0.5533], ["F", "2i", 0.3083, 0.7359, 0.8617], ["F", "2i", 0.3075, 0.734, 0.2278]], "relaxed_in": "r²SCAN+rVV10", "starting_structure": "a guess, made by putting other elements into another crystal's structure, and relaxing or resizing it with learned potentials"}, "values": {"filled_shells": {"Ag 4d": {"electrons_per_atom": 9.3, "centre_eV": -2.48, "lower_mark_eV": -5.0, "upper_mark_eV": -0.8}, "Rh 4d": {"electrons_per_atom": 6.3, "centre_eV": -4.84, "lower_mark_eV": -7.1, "upper_mark_eV": -0.7}, "F 2p": {"electrons_per_atom": 5.4, "centre_eV": -3.67, "lower_mark_eV": -6.3, "upper_mark_eV": -1.7}}, "states_at_the_fermi_level_per_eV_per_atom": 0.17, "mean_states_per_eV_per_atom_in_ranges_from_the_fermi_level": {"−1.5 to 0 eV": 0.45, "−0.3 to 0 eV": 0.31, "0 to 0.3 eV": 0.39, "0 to 1.5 eV": 0.22}, "shares_at_the_fermi_level_percent": {"Rh 4d": 45, "F 2p": 44, "Ag 4d": 9, "the rest": 2}, "states_at_the_fermi_level_per_eV_per_atom_of_its_element": {"Ag 4d": 0.24, "Rh 4d": 0.57, "F 2p": 0.093}}, "ground_state": {"method": "r²SCAN+rVV10", "program": "our DFT code", "energy_above_hull_meV_per_atom": 0, "magnetic_order": "ferromagnetic", "kind_of_order_is_decided_in_this_method": false}, "notes_on_the_results": {"notes": ["Within 1.5 eV of the Fermi level the density of states, per eV and atom and averaged over about 0.1 eV, is highest (0.74) at +0.30 eV. It stays above half of that from +0.12 to +0.62 eV. Within 1.5 eV of the Fermi level it is lowest (0.000) at the upper end of that range.", "The remaining notes are on the crystal's structure and ground state.", "The magnetic order is undecided, since the lowest states are too close to rank with confidence.", "The ground state leaves out spin–orbit coupling, which is strong on Rh, and can change or remove the moments, and with them the order and any gap."]}, "run_times": {"this_property": ["Our DFT code, r²SCAN+rVV10 single point with density of states (15 atoms, 320 k-points, 1,680-point k-mesh for the density of states, spin-polarised): 3.2 min on 16 vCPUs (AMD EPYC)."]}}